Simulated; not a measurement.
{"series": "Diffusion of Ge along interfaces of Ir (fcc)", "what_changes": "the liner or cap", "about": "These values are gathered from the members' own records, and the series may have further members that aren't given here. A pair of members is compared in the methods that have both. The methods disagree on it if two put it in opposite orders, each by more than any stated margin, and it's otherwise too close to tell if one is within that margin. Signs are counted likewise. A percentage is null where the mean size is within the margin. Agreement between methods doesn't show that they're right.", "quantities": [{"quantity": "activation energy in the easiest direction, in eV", "methods_and_checks": ["r²SCAN forms and saddles in the DFT code, from a learned potential's search, with the other methods as single points on those structures, scaled to their own lattices. They're at 0 K, with one defect in a small periodic cell. Each activation energy counts from the lowest state in its own cell, so an interface that binds the mover can have a higher one than the crystal and still carry more. H, B, C, N and O were made to travel only as interstitials. Guests weren't tried inside the liner or cap. This sort missed its lab check, of activation energies along wires' interfaces. Differences between liners or caps were off by 0.39 eV, or 128% of their measured size. Real liners and caps are often amorphous, and ours are crystals."], "members": [{"member": "coincidence interface of Ir(111) with O-terminated α-quartz SiO2(0001)", "note": "For Ge in place of Ir, with one Ir vacancy, at the interface: at its highest point in either direction the two sides have sheared by 0.4 Å, which one defect couldn't do to a wide interface, so that barrier may depend on the cell's width. For Ge as an interstitial, or on a site beside an interstitial Ir atom, at the interface: the host can rebuild around it into a structure that is 0.46 eV lower in r²SCAN, at the relaxations' settings. That was set aside, so its forms here are only metastable, and a route through rebuilt ones might have a lower top.", "r²SCAN": 1.67, "PBEsol": 1.43, "RPBE": 1.6}, {"member": "coincidence interface of Ir(111) with Ti-terminated TiN(111)", "note": "For Ge in place of Ir, with one Ir vacancy, at the interface: the host can rebuild around it into a structure that is 0.80 eV lower in r²SCAN, at the relaxations' settings. That was set aside, so its forms here are only metastable, and a route through rebuilt ones might have a lower top.", "r²SCAN": 3.37, "PBEsol": 3.73, "RPBE": 3.17}], "agreement": {"margin": 0.05, "all methods": {"on_each_member's_sign": {"agree": 2, "disagree": 0}, "on_each_pair's_order": {"agree": 1, "disagree": 0}}, "PBEsol against r²SCAN": {"on_each_member's_sign": {"agree": 2, "disagree": 0}, "on_each_pair's_order": {"agree": 1, "disagree": 0}, "mean_difference": 0.06, "mean_absolute_difference_as_percent_of_the_mean_size": 11.9, "mean_absolute_difference_in_changes_between_members_as_percent_of_their_mean_size": 35.3}, "RPBE against r²SCAN": {"on_each_member's_sign": {"agree": 2, "disagree": 0}, "on_each_pair's_order": {"agree": 1, "disagree": 0}, "mean_difference": -0.135, "mean_absolute_difference_as_percent_of_the_mean_size": 5.4, "mean_absolute_difference_in_changes_between_members_as_percent_of_their_mean_size": 7.6}}}, {"quantity": "segregation energy of the lowest state, in eV (negative where it's bound)"}, {"quantity": "activation energy in the easiest direction less the perfect crystal's, in eV", "methods_and_checks": ["r²SCAN forms and saddles in the DFT code, from a learned potential's search, with the other methods as single points on those structures, scaled to their own lattices. They're at 0 K, with one defect in a small periodic cell. Each activation energy counts from the lowest state in its own cell, so an interface that binds the mover can have a higher one than the crystal and still carry more. H, B, C, N and O were made to travel only as interstitials. Guests weren't tried inside the liner or cap. This sort missed its lab check, of activation energies along wires' interfaces. Differences between liners or caps were off by 0.39 eV, or 128% of their measured size. Real liners and caps are often amorphous, and ours are crystals."], "members": [{"member": "coincidence interface of Ir(111) with O-terminated α-quartz SiO2(0001)", "note": "For Ge in place of Ir, with one Ir vacancy, at the interface: at its highest point in either direction the two sides have sheared by 0.4 Å, which one defect couldn't do to a wide interface, so that barrier may depend on the cell's width. For Ge as an interstitial, or on a site beside an interstitial Ir atom, at the interface: the host can rebuild around it into a structure that is 0.46 eV lower in r²SCAN, at the relaxations' settings. That was set aside, so its forms here are only metastable, and a route through rebuilt ones might have a lower top.", "r²SCAN": -1.83, "PBEsol": -2.45, "RPBE": -1.71}, {"member": "coincidence interface of Ir(111) with Ti-terminated TiN(111)", "note": "For Ge in place of Ir, with one Ir vacancy, at the interface: the host can rebuild around it into a structure that is 0.80 eV lower in r²SCAN, at the relaxations' settings. That was set aside, so its forms here are only metastable, and a route through rebuilt ones might have a lower top.", "r²SCAN": -0.12, "PBEsol": -0.14, "RPBE": -0.14}], "agreement": {"margin": 0.05, "all methods": {"on_each_member's_sign": {"agree": 2, "disagree": 0}, "on_each_pair's_order": {"agree": 1, "disagree": 0}}, "PBEsol against r²SCAN": {"on_each_member's_sign": {"agree": 2, "disagree": 0}, "on_each_pair's_order": {"agree": 1, "disagree": 0}, "mean_difference": -0.32, "mean_absolute_difference_as_percent_of_the_mean_size": 32.8, "mean_absolute_difference_in_changes_between_members_as_percent_of_their_mean_size": 35.1}, "RPBE against r²SCAN": {"on_each_member's_sign": {"agree": 2, "disagree": 0}, "on_each_pair's_order": {"agree": 1, "disagree": 0}, "mean_difference": 0.05, "mean_absolute_difference_as_percent_of_the_mean_size": 7.2, "mean_absolute_difference_in_changes_between_members_as_percent_of_their_mean_size": 8.2}}}, {"quantity": "activation energy of that mover's dilute flux in the easiest direction less the perfect crystal's, in eV (with the segregation energy counted)", "methods_and_checks": ["r²SCAN forms and saddles in the DFT code, from a learned potential's search, with the other methods as single points on those structures, scaled to their own lattices. They're at 0 K, with one defect in a small periodic cell. Each activation energy counts from the lowest state in its own cell, so an interface that binds the mover can have a higher one than the crystal and still carry more. H, B, C, N and O were made to travel only as interstitials. Guests weren't tried inside the liner or cap. This sort missed its lab check, of activation energies along wires' interfaces. Differences between liners or caps were off by 0.39 eV, or 128% of their measured size. Real liners and caps are often amorphous, and ours are crystals."], "members": [{"member": "coincidence interface of Ir(111) with O-terminated α-quartz SiO2(0001)", "note": "For Ge in place of Ir, with one Ir vacancy, at the interface: at its highest point in either direction the two sides have sheared by 0.4 Å, which one defect couldn't do to a wide interface, so that barrier may depend on the cell's width. For Ge as an interstitial, or on a site beside an interstitial Ir atom, at the interface: the host can rebuild around it into a structure that is 0.46 eV lower in r²SCAN, at the relaxations' settings. That was set aside, so its forms here are only metastable, and a route through rebuilt ones might have a lower top.", "r²SCAN": -3.83, "PBEsol": -4.2, "RPBE": -3.41}, {"member": "coincidence interface of Ir(111) with Ti-terminated TiN(111)", "note": "For Ge in place of Ir, with one Ir vacancy, at the interface: the host can rebuild around it into a structure that is 0.80 eV lower in r²SCAN, at the relaxations' settings. That was set aside, so its forms here are only metastable, and a route through rebuilt ones might have a lower top.", "r²SCAN": -0.37, "PBEsol": -0.38, "RPBE": -0.38}], "agreement": {"margin": 0.05, "all methods": {"on_each_member's_sign": {"agree": 2, "disagree": 0}, "on_each_pair's_order": {"agree": 1, "disagree": 0}}, "PBEsol against r²SCAN": {"on_each_member's_sign": {"agree": 2, "disagree": 0}, "on_each_pair's_order": {"agree": 1, "disagree": 0}, "mean_difference": -0.19, "mean_absolute_difference_as_percent_of_the_mean_size": 9.0, "mean_absolute_difference_in_changes_between_members_as_percent_of_their_mean_size": 10.4}, "RPBE against r²SCAN": {"on_each_member's_sign": {"agree": 2, "disagree": 0}, "on_each_pair's_order": {"agree": 1, "disagree": 0}, "mean_difference": 0.205, "mean_absolute_difference_as_percent_of_the_mean_size": 10.2, "mean_absolute_difference_in_changes_between_members_as_percent_of_their_mean_size": 12.4}}}]}